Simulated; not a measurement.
{"film": "amorphous Al–Sn–Zn oxide (Al:Sn:Zn = 1:2:4)", "defect": "an oxygen vacancy", "series": "Oxygen vacancies in amorphous Al–Sn–Zn oxide (Al:Sn:Zn = 1:2:4), from site to site", "method": "Plane-wave PAW DFT in our DFT code, at the one k-point (¼, ¼, ¼) and at the film's own fixed lattice. r²SCAN found the structures, with the middle of a smooth cutoff at 330 eV in the searches and then at 540 eV. HSE06, DD-PBE0 and HISS are single points at those structures, at 510 eV. DD-PBE0 has 1/ε∞ = 0.287 of exact exchange, by the film's calculated ε∞, and HISS is a double range-separated hybrid. An even number of electrons was relaxed without spin, and then tested for a lower magnetic state in r²SCAN, but in the hybrids only at saddles with a narrow gap. \"HSE06, relaxed\" is no single point, but has each structure converged again in HSE06. At each charge DFT relaxed starting structures about the site, and for a full shell that stayed there a learned potential proposed more. The lowest form at the site was taken, which needn't be the lowest in the cell. Where hops were searched, it then settled, step by step, into any lower minimum that it reaches with its electrons kept, either over less than 0.2 eV or, if that minimum is no hop away, by a way no higher than its lowest hop. Values are for the settled form unless they say otherwise. A vacancy lies at that O site of the perfect film which is left over when all O are matched to those by the least movement, so it can move while trapped electrons stay on some of the same metals. An ionised one often settles at another site, and its main level then includes that move. Annealing, which wasn't done, would let an ionised one find lower sites and the glass close up further about it, and so raise its levels. Where no other start held two electrons, some moved metals or an O by 1 to 3 Å to make room for them, and how fast such a form arises is unknown. A hop moves an O or H by over 1.5 Å to another site, or changes what an H is bonded to. It keeps any trapped electrons at every minimum and saddle on its way, and in r²SCAN has a barrier back of at least 0.15 eV. Its barrier is r²SCAN's highest saddle over the start, with no zero-point energy or correction for images. Where it has several, those within 0.1 eV of that one were tested too, and some lower ones, as where its prefactor is large. Its rate adds the waiting time over any of them that lengthens the wait by a quarter or more in some method. An untested one may still be the slowest. A rate is along that one way, and counts no time in any minimum but the start. A hop's end may fall further. A single hop may be undone, so these aren't the activation energies of diffusion. Climbing-image nudged elastic bands (NEBs) ran towards the likeliest neighbouring minima. A saddle was sought at each hump, and any that converged was relaxed down both sides, until saddles, or NEBs with no hump, joined the two ends, or a few rounds had run. The lowest hops found are given, with each sort of end in turn. Rates are from harmonic transition-state theory with quantum modes and no thermal expansion, times Skodje and Truhlar's tunnelling factor for a parabolic barrier. A prefactor is one saddle's rate divided by exp(−barrier/kT), so it includes the zero-point energy, which the barrier leaves out. Every method's rate has r²SCAN's prefactor, in which any other mode within 15 cm⁻¹ of zero counts as 15. The modes are the whole cell's, at the lower cutoff. Structures and charges are r²SCAN's. A metal counts as bonded to O and to H within 2.35 and 2.2 Å for Al, 2.6 and 2.35 Å for Sn and 2.5 and 2.25 Å for Zn. A bond to O is broken or made if it passes that by 0.15 Å on both sides. Coordinates are in Å from the O, the vacant site, the H or the middle of two H.", "film's_making": "The film is modelled by 6 cubic and periodic cells of 165 atoms, with no surface and no hydrogen of their own. They're fully oxidised (Al at +3, Sn at +4, Zn at +2), so no cation dopes them, and they have no carriers. A learned potential cooled each from a melt, at 30 K/ps from 1,900 to 700 K, at no pressure. Its cations began mixed at random, and cells so small can't show whether they would separate. r²SCAN relaxed the cells to zero pressure, though a cube keeps a shear stress, mostly of 1 to 2 GPa, and aged them: it put a vacancy (neutral, and +2) or a proton at each O, or a hydride beside each metal atom, relaxed, undid that and relaxed again, and kept forms that were over 0.04 eV lower with no O–O or metal–metal bond. A wider search can still find lower ones. A sputtered or ALD film isn't made so, and its structure may differ.", "known_errors": "A random sample of defects was repeated, across some tens of amorphous oxides of In or Sn with various other cations. At the same structures, 55 r²SCAN barriers differed in VASP by 0.04 eV (root mean square; 5% of their mean). Against the RPA at the same structures, 227 barriers differed by 14% of their mean in r²SCAN, 8% in HSE06, 7% in DD-PBE0 and 18% in HISS (root mean squares). On average r²SCAN's were 7% lower, and HISS's 7% higher. The following tests are of the same methods in amorphous In–Ga–Zn oxides, and not in this film. At 34 sites r²SCAN's search was repeated with twice the effort and another seed. Of their 50 lowest barriers, 37 stayed within 0.05 eV. The rest moved by a median of 24%, and three several-fold, mostly as the defect began in another form. At the full cutoff and with opposite finite differences, 12 hops' r²SCAN prefactors moved by 0.08 of a decade (root mean square; 20%), but the harmonic approximation itself wasn't tested. Converged again in cells eight times as large, in r²SCAN at the lower cutoff, 61 barriers moved by 0.10 eV (root mean square; 12% of their mean), and most where the defect rearranges the film widely. Nine more had saddles whose filled level lay over r²SCAN's conduction edge or within 0.3 eV of it, and at least four of those ionised. Even with their electrons kept at the defect, the nine fell by 25% on average (17% in HSE06 at those structures), and two by over 75%. ", "lab_check": "Nothing that this method gives for defects in this film has been checked against measurements. Against six measured amorphous oxides with Sn or Mg, HSE06's gaps were on average 31% too narrow, and HISS's and DD-PBE0's 12 and 15% off (root mean squares). What follows is of the same method in oxides of In, Ga and Zn alone. We found no measured barrier or rate that is known to be this defect's, so these values are unchecked. Models of films' anneals and transistors' drift that were built on like calculations have missed their tests against measurements.", "cell": {"atoms": "Al10 Sn20 Zn40 O95", "side_Å": 12.73, "film's_density_g/cm³": 5.56}, "site": "cell 2, site 76 (AlSnZn2), an O that was chosen at random, apart from its cell's others", "charges": [{"charge": "+2", "start": {"vacant_O_site_in_the_perfect_film,_which_isn't_the_chosen_one": {"its_metals_(and_how_many_O_each_has)": "Al at 1.76 Å (4 O), Zn at 1.93 Å (4 O), Sn at 2.05 Å (5 O)", "Bader_charge_e": -1.45, "electron's_potential_energy_over_the_mean_at_O_eV": -0.05}}, "search": "19 relaxations at neighbouring places, 35 NEBs and 43 saddles", "hops": [{"hop": "the vacancy moves", "saddles_on_the_way": 3, "film's_change": {"furthest_move": "O by 1.68 Å", "move_over_0.5_Å": "6 O, 3 Zn and 1 Al", "bonds_broken": "1 Al–O, 1 Sn–O and 5 Zn–O", "bonds_made": "1 Al–O, 2 Sn–O and 3 Zn–O"}, "saddle": {"its_unstable_mode_moves_most": "O", "moving_O's_metals": "Zn at 1.99 Å (5 O), Sn at 1.99 Å (5 O), Zn at 2.41 Å (5 O)", "atoms_within_3.5_Å_of_the_moving_O_xyz": "O 0.00 0.00 0.00; Zn 0.38 0.18 -1.95; Sn 1.33 -0.89 1.20; Zn -0.01 2.31 0.70; O -0.37 -0.71 2.45; Sn -1.97 -1.25 1.33; O 1.00 -1.82 -2.01; O -1.46 1.02 -2.35; O 1.64 2.52 -0.39; O -1.83 2.47 0.09; O 1.00 -2.80 0.85; O 0.88 1.70 2.49; O 3.11 -0.70 0.11; Sn 3.11 1.18 -0.67; Al 0.86 -3.18 -0.91; O 2.31 0.73 -2.44", "imaginary_wavenumber_cm⁻¹": 105}, "end": {"metals_about_the_emptied_site": "Sn2Zn2"}, "end_over_the_start_eV": {"r²SCAN": 0.56, "HSE06": 0.57, "DD-PBE0": 0.61, "HISS": 0.71, "HSE06, relaxed": 0.56}, "barrier_eV": {"r²SCAN": 0.72, "HSE06": 0.78, "DD-PBE0": 0.83, "HISS": 0.95, "HSE06, relaxed": 0.78}, "barrier's_range_across_methods": {"eV": 0.24, "percent_of_their_mean": 29}, "zero-point_change_eV": -0.04, "rates": {"100 °C": {"prefactor_THz": 61.0, "log10_of_the_rate_per_second": {"r²SCAN": 4.1, "HSE06": 3.2, "DD-PBE0": 2.5, "HISS": 0.9, "HSE06, relaxed": 3.3}, "range_in_decades": 3.2}, "250 °C": {"prefactor_THz": 54.0, "log10_of_the_rate_per_second": {"r²SCAN": 6.8, "HSE06": 6.2, "DD-PBE0": 5.7, "HISS": 4.5, "HSE06, relaxed": 6.2}, "range_in_decades": 2.3}, "400 °C": {"prefactor_THz": 52.0, "log10_of_the_rate_per_second": {"r²SCAN": 8.3, "HSE06": 7.8, "DD-PBE0": 7.5, "HISS": 6.6, "HSE06, relaxed": 7.9}, "range_in_decades": 1.8}}}, {"hop": "the vacancy moves", "saddles_on_the_way": 6, "at_the_highest": "a rearrangement on the way", "film's_change": {"furthest_move": "O by 2.14 Å", "move_over_0.5_Å": "7 O, 7 Zn, 2 Al and 2 Sn", "bonds_broken": "1 Al–O, 1 Sn–O and 9 Zn–O", "bonds_made": "2 Al–O, 3 Sn–O and 7 Zn–O"}, "saddle": {"its_unstable_mode_moves_most": "Zn", "moving_O's_metals": "Sn at 2.10 Å (5 O), Sn at 2.21 Å (6 O), Zn at 2.25 Å (4 O), Sn at 2.54 Å (6 O)", "atoms_within_3.5_Å_of_the_moving_O_xyz": "O 0.00 0.00 0.00; Sn -1.04 1.76 0.45; Sn 0.66 0.77 -1.97; Zn 2.16 0.08 0.65; Sn -0.16 -2.19 1.28; O 2.42 -0.19 -1.24; O -0.03 2.48 -1.12; O -0.32 1.57 2.28; O 1.68 -1.40 1.88; O 0.34 -1.12 -2.74; O -0.07 -2.96 -0.55; Al -0.84 -2.22 -1.96; O -1.12 -1.13 2.69; O -2.84 1.37 -0.22; O -2.34 -1.47 -1.77; Al -0.44 0.28 3.45", "imaginary_wavenumber_cm⁻¹": 66}, "end": {"metals_about_the_emptied_site": "AlSnZn2"}, "end_over_the_start_eV": {"r²SCAN": 1.05, "HSE06": 1.09, "DD-PBE0": 1.11, "HISS": 1.26, "HSE06, relaxed": 1.09}, "barrier_eV": {"r²SCAN": 1.24, "HSE06": 1.34, "DD-PBE0": 1.4, "HISS": 1.61, "HSE06, relaxed": 1.34}, "barrier's_range_across_methods": {"eV": 0.36, "percent_of_their_mean": 26}, "zero-point_change_eV": -0.09, "other_saddles_that_slow_it": [{"over_r²SCAN's_highest_eV": {"r²SCAN": -0.1, "HSE06": -0.13, "DD-PBE0": -0.14, "HISS": -0.21}, "imaginary_wavenumber_cm⁻¹": 80, "zero-point_change_eV": -0.07, "prefactor_THz": {"100 °C": 200.0, "250 °C": 160.0, "400 °C": 150.0}}, {"over_r²SCAN's_highest_eV": {"r²SCAN": -0.12, "HSE06": -0.13, "DD-PBE0": -0.15, "HISS": -0.28}, "imaginary_wavenumber_cm⁻¹": 25, "zero-point_change_eV": -0.04, "prefactor_THz": {"100 °C": 150.0, "250 °C": 140.0, "400 °C": 140.0}}], "rates": {"100 °C": {"prefactor_THz": 1000.0, "log10_of_the_rate_per_second": {"r²SCAN": -1.9, "HSE06": -3.2, "DD-PBE0": -3.9, "HISS": -6.7, "HSE06, relaxed": -3.1}, "range_in_decades": 4.8}, "250 °C": {"prefactor_THz": 780.0, "log10_of_the_rate_per_second": {"r²SCAN": 2.7, "HSE06": 1.8, "DD-PBE0": 1.3, "HISS": -0.6, "HSE06, relaxed": 1.8}, "range_in_decades": 3.3}, "400 °C": {"prefactor_THz": 680.0, "log10_of_the_rate_per_second": {"r²SCAN": 5.2, "HSE06": 4.5, "DD-PBE0": 4.1, "HISS": 2.8, "HSE06, relaxed": 4.5}, "range_in_decades": 2.4}}, "notes": ["Its rates count the other saddles given too, while the barrier and the prefactor beside them are those of r²SCAN's highest alone. A height over it is from single points at both saddles, as the search left them, with spin tested only at a narrow gap. Relaxed HSE06 takes HSE06's."]}, {"hop": "the vacancy moves", "saddles_on_the_way": 7, "at_the_highest": "a rearrangement on the way", "film's_change": {"furthest_move": "O by 2.15 Å", "move_over_0.5_Å": "11 O, 9 Zn, 1 Al and 1 Sn", "bonds_broken": "1 Al–O, 1 Sn–O and 11 Zn–O", "bonds_made": "1 Al–O, 5 Sn–O and 5 Zn–O"}, "saddle": {"its_unstable_mode_moves_most": "O", "moving_O's_metals": "Al at 1.76 Å (4 O), Zn at 2.00 Å (4 O), Sn at 2.39 Å (5 O), Zn at 2.49 Å (4 O)", "atoms_within_3.5_Å_of_the_moving_O_xyz": "O 0.00 0.00 0.00; Al -1.19 0.08 1.29; Zn 1.97 0.02 -0.37; Sn -0.48 1.17 -2.03; Zn 0.55 -2.42 -0.10; O 1.28 0.30 -2.24; O -2.49 -0.96 0.94; O -0.30 0.09 2.92; O -1.91 1.66 1.66; O -2.03 -0.02 -2.43; Zn -2.96 -0.98 -0.90; O 2.51 -2.06 -0.02; O -1.59 2.63 -1.40", "imaginary_wavenumber_cm⁻¹": 105}, "end": {"metals_about_the_emptied_site": "AlZn3"}, "end_over_the_start_eV": {"r²SCAN": 0.81, "HSE06": 0.82, "DD-PBE0": 0.85, "HISS": 0.94, "HSE06, relaxed": 0.82}, "barrier_eV": {"r²SCAN": 1.25, "HSE06": 1.39, "DD-PBE0": 1.46, "HISS": 1.63, "HSE06, relaxed": 1.4}, "barrier's_range_across_methods": {"eV": 0.38, "percent_of_their_mean": 27}, "zero-point_change_eV": -0.08, "other_saddles_that_slow_it": [{"over_r²SCAN's_highest_eV": {"r²SCAN": -0.06, "HSE06": -0.1, "DD-PBE0": -0.11, "HISS": -0.15}, "imaginary_wavenumber_cm⁻¹": 52, "zero-point_change_eV": -0.05, "prefactor_THz": {"100 °C": 130.0, "250 °C": 120.0, "400 °C": 110.0}}, {"over_r²SCAN's_highest_eV": {"r²SCAN": -0.11, "HSE06": -0.17, "DD-PBE0": -0.2, "HISS": -0.23}, "imaginary_wavenumber_cm⁻¹": 80, "zero-point_change_eV": -0.07, "prefactor_THz": {"100 °C": 200.0, "250 °C": 160.0, "400 °C": 150.0}}, {"over_r²SCAN's_highest_eV": {"r²SCAN": -0.12, "HSE06": -0.18, "DD-PBE0": -0.22, "HISS": -0.3}, "imaginary_wavenumber_cm⁻¹": 25, "zero-point_change_eV": -0.04, "prefactor_THz": {"100 °C": 150.0, "250 °C": 140.0, "400 °C": 140.0}}], "rates": {"100 °C": {"prefactor_THz": 1100.0, "log10_of_the_rate_per_second": {"r²SCAN": -2.2, "HSE06": -3.9, "DD-PBE0": -4.8, "HISS": -7.0, "HSE06, relaxed": -3.9}, "range_in_decades": 4.8}, "250 °C": {"prefactor_THz": 890.0, "log10_of_the_rate_per_second": {"r²SCAN": 2.4, "HSE06": 1.2, "DD-PBE0": 0.6, "HISS": -0.8, "HSE06, relaxed": 1.2}, "range_in_decades": 3.2}, "400 °C": {"prefactor_THz": 800.0, "log10_of_the_rate_per_second": {"r²SCAN": 4.9, "HSE06": 4.0, "DD-PBE0": 3.6, "HISS": 2.5, "HSE06, relaxed": 4.0}, "range_in_decades": 2.4}}, "notes": ["Its rates count the other saddles given too, while the barrier and the prefactor beside them are those of r²SCAN's highest alone. A height over it is from single points at both saddles, as the search left them, with spin tested only at a narrow gap. Relaxed HSE06 takes HSE06's."]}], "notes": ["It also shifts to and from a neighbouring place, over less than 0.2 eV and with too low a barrier back to count as a hop."]}, {"charge": "0", "start": {"vacant_O_site_in_the_perfect_film,_which_isn't_the_chosen_one": {"its_metals_(and_how_many_O_each_has)": "Zn at 1.88 Å (4 O), Sn at 1.98 Å (5 O), Zn at 1.98 Å (4 O)", "Bader_charge_e": -1.26, "electron's_potential_energy_over_the_mean_at_O_eV": -0.28}, "trapped_electrons": {"in_a_bond_or_lone_pair_whose_level_is_mixed_with_r²SCAN's_highest_valence_state,_or_lies_under_it": "Sn with 4 O (and gains 0.83 e), Zn with 3 O (and gains 0.33 e)", "closest_of_those_metals": "Sn–Zn at 2.73 Å, against 3.29 in the perfect film"}}, "search": "22 relaxations at neighbouring places, 36 NEBs and 35 saddles", "ionising": "It can give electrons to the conduction band. In r²SCAN the lowest such way found has its top 1.76 eV over the start. That is only an upper bound, and has no rate, since the band lies well over its true edge at this k-point. That way is lower than any hop that was found at this charge, so in r²SCAN it would probably ionise first.", "hops": [{"hop": "the vacancy moves", "saddles_on_the_way": 1, "film's_change": {"furthest_move": "O by 2.94 Å", "move_over_0.5_Å": "1 O and 2 Zn", "bonds_broken": "6 Zn–O", "bonds_made": "1 Sn–O and 3 Zn–O"}, "saddle": {"its_unstable_mode_moves_most": "O", "moving_O's_metals": "Zn at 1.87 Å (3 O), Zn at 2.06 Å (3 O), Zn at 2.09 Å (4 O), Sn at 2.38 Å (5 O)", "atoms_within_3.5_Å_of_the_moving_O_xyz": "O 0.00 0.00 0.00; Zn 1.11 0.01 -1.50; Zn -0.94 -1.79 -0.35; Zn 0.80 -0.87 1.72; Sn -0.57 2.29 -0.36; O -2.25 1.40 -0.85; O 0.56 0.65 2.92; Zn -3.00 0.41 0.73; O -2.73 -1.49 0.29; O -0.40 2.67 1.66; O 2.86 -0.81 -1.37; O 0.81 -1.05 -3.04; O 2.74 -1.06 1.66; O -2.30 0.50 2.44; O -0.32 -2.26 2.62", "imaginary_wavenumber_cm⁻¹": 249}, "end": {"metals_about_the_emptied_site": "Zn4"}, "end_over_the_start_eV": {"r²SCAN": 0.92, "HSE06": 0.97, "DD-PBE0": 1.0, "HISS": 1.08, "HSE06, relaxed": 0.96}, "barrier_eV": {"r²SCAN": 2.22, "HSE06": 2.49, "DD-PBE0": 2.61, "HISS": 2.88, "HSE06, relaxed": 2.47}, "barrier's_range_across_methods": {"eV": 0.66, "percent_of_their_mean": 26}, "zero-point_change_eV": -0.08, "rates": {"100 °C": {"prefactor_THz": 1400.0, "log10_of_the_rate_per_second": {"r²SCAN": -14.9, "HSE06": -18.5, "DD-PBE0": -20.1, "HISS": -23.8, "HSE06, relaxed": -18.3}, "range_in_decades": 8.9}, "250 °C": {"prefactor_THz": 1000.0, "log10_of_the_rate_per_second": {"r²SCAN": -6.4, "HSE06": -8.9, "DD-PBE0": -10.1, "HISS": -12.7, "HSE06, relaxed": -8.8}, "range_in_decades": 6.4}, "400 °C": {"prefactor_THz": 910.0, "log10_of_the_rate_per_second": {"r²SCAN": -1.7, "HSE06": -3.7, "DD-PBE0": -4.6, "HISS": -6.6, "HSE06, relaxed": -3.5}, "range_in_decades": 4.9}}, "notes": ["At the saddle, in r²SCAN, HSE06, DD-PBE0, HISS and relaxed HSE06, two electrons are unpaired, though the structure was found without spin."]}], "notes": ["The search went on past any minimum in which its electrons stayed on the same two metals, or in the same lone pair of a Sn, Sb or Ge, and counted that as its own site."]}], "note_on_the_runs": "A run of rough relaxations has up to four, with the time of all and the steps of the longest.", "run_times": ["rough r²SCAN relaxations of a search, in our DFT code, 15 runs (164 atoms): 189 to 1,716 s each on 4 vCPUs (AMD EPYC, AMD EPYC 9755, Intel Xeon).", "rough r²SCAN bands, with their saddles and descents, in our DFT code, 71 runs (164 atoms): 173 to 3,842 s each on 4 vCPUs (AMD EPYC, AMD EPYC 9755, Intel Xeon).", "r²SCAN saddle search and single point, in our DFT code, 4 runs (164 atoms): 210 to 939 s each on 8 vCPUs (AMD EPYC, Intel Xeon).", "single points in HSE06, DD-PBE0, HISS, with the search for lower states, in our DFT code, 8 runs (164 atoms): 36 to 232 s each on one H100.", "HSE06 saddle search and single point, in our DFT code, 4 runs (164 atoms): 26 to 128 s each on one H100.", "r²SCAN relaxation and single point, in our DFT code, 5 runs (164 atoms): 167 to 855 s each on 8 vCPUs (AMD EPYC, Intel Xeon).", "HSE06 relaxation and single point, in our DFT code, 4 runs (164 atoms): 22 to 53 s each on one H100.", "the whole cell's rough r²SCAN force constants, by finite differences, in our DFT code, 10 runs (164 atoms): 161 to 234 s each on one H100.", "single points in r²SCAN, HSE06, DD-PBE0, HISS, with the search for lower states, in our DFT code, 6 runs (164 atoms): 41 to 46 s each on one H100."]}